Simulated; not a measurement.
{"formula": "Gd2PtBr2", "space_group": "R-3m", "property": "magnetic ground state among collinear orders", "method": {"name": "r²SCAN+rVV10", "program": "dft", "known_error": "On compounds whose moments are Gd's in our tests, it told rightly whether a magnet has a net moment or is an antiferromagnet in 74 of 88, and gave a net moment to 14 of the 68 antiferromagnets. Its competing phases and elements may have used any of our builds. Put on one zero, their energies agreed within 0.13 meV per atom in nine of ten, but about one magnetic run in fifty ended in another state."}, "notes": ["The moments are spins alone, and a site's is that within a sphere whose radius is about 0.4 of its atom's shortest bond.", "The values with spin–orbit coupling rest on a further run, with no atom moved and the spins started along c. All the others leave it out.", "Without a U, r²SCAN+rVV10 can turn an insulating oxide or halide with moments into a metal."], "caution": "Some of these results are doubtful; see the notes after them.", "values": {"magnetic_order": "ferromagnetic", "kind_of_order_is_decided_in_this_method": false, "net_moment_μB_per_formula_unit": 15.33, "magnetisation_T": 1.26, "site_moments_μB": {"Gd": 7.16}, "spin_polarisation_at_fermi_level_percent": -41, "with_spin_orbit": {"sizes_of_spin_moments_μB": {"Gd": 7.13}, "net_spin_moment_μB_per_formula_unit": 15.21}, "without_it_on_the_same_k_points": {"sizes_of_spin_moments_μB": {"Gd": 7.16}, "net_spin_moment_μB_per_formula_unit": 15.35}, "list_of_orders": [{"order": "parallel spins", "energy_meV_per_magnetic_atom": 0}, {"order": "spins opposed in none of the Gd–Gd pairs at 3.99 Å, none at 4.10 Å and all at 6.85 Å", "energy_meV_per_magnetic_atom": 0.3}, {"order": "spins opposed in 2/3 of the Gd–Gd pairs at 3.99 Å, 2/3 at 4.10 Å and all at 6.85 Å", "energy_meV_per_magnetic_atom": 35}, {"order": "spins opposed in 2/3 of the Gd–Gd pairs at 3.99 Å, 2/3 at 4.10 Å and none at 6.85 Å", "energy_meV_per_magnetic_atom": 35}]}, "structure": {"cell": {"a": 3.993, "c": 30.694}, "sites": [["Gd", "6c", 0, 0, 0.3885], ["Pt", "3a", 0, 0, 0], ["Br", "6c", 0, 0, 0.2173]], "relaxed_in": "r²SCAN+rVV10", "starting_structure": "a guess, made by putting other elements into another crystal's structure, and relaxing or resizing it with learned potentials"}, "ground_state": {"method": "r²SCAN+rVV10", "program": "dft", "energy_above_hull_meV_per_atom": 27}, "notes_on_the_results": {"notes": ["By their coarse meshes of k-points, the list's energies can be several meV off.", "The polarisation is averaged over about 0.1 eV, and is negative since it favours the minority spin.", "The magnetic order is undecided, since the lowest states are too close to rank with confidence. One of them has opposed spins and no net moment, and the values are for another.", "This is the lowest state found from ten collinear starts. The list's distances and energies, per Gd, are from rougher runs with fewer k-points, on the structure relaxed from parallel spins. With the full k-points, and relaxed only where that promised a gain, the best other state lies 0.5 meV per Gd higher. The list leaves out further states, from +52 up.", "r²SCAN+rVV10 can choose the wrong magnetic order in a metal."]}}